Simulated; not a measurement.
{"material": "amorphous Si₆₃La₂₀Al₁₇ oxynitride with 40% N", "family": "silicate, aluminate and oxynitride glasses", "design": {"Al": 17, "Mg": 0, "Sr": 0, "La": 20, "Y": 0, "Sc": 0, "Ta": 0, "Ti": 0, "nitrogen": 40}, "nominal_atomic_percent": {"Si": 25.07, "La": 7.96, "Al": 6.77, "O": 36.12, "N": 24.08}, "method": "One small cell of this glass, which a learned potential quenched from the melt. r²SCAN in the DFT code relaxed the atoms without spin, in a cell whose volume the potential had set, and HSE06 was run on the result. A gap lies between a cell's highest filled and lowest empty levels at Γ, so tail and defect states count. The formation energy is from the elements' crystals and O₂ and N₂ molecules, with no correction. The quench is many orders of magnitude faster than any real melt's, and the glass has no hydrogen or pores, so a deposited film may be denser or lighter. This composition may crystallise, unmix or lose nitrogen when it is really melted.", "check_against_measurements": "None of these values has been checked against measurements.", "atoms_in_the_cell": {"Al": 5, "La": 6, "N": 19, "O": 28, "Si": 20}, "shows_crystalline_order": false, "formation_energy_ev_per_atom": -2.316, "r2scan_gap_ev": 2.985, "hse06_gap_ev": 3.992, "relaxation": {"converged": true, "steps": 7, "energy_change_ev": -0.138, "largest_force_left_ev_per_angstrom": 0.042}, "structure_from_the_learned_potential": {"cubic_cell_side_angstrom": 10.066, "positions_angstrom": {"Al": [[3.511, 2.262, 3.319], [7.737, 2.984, 0.321], [1.203, 8.482, 8.029], [4.148, 5.214, 4.195], [4.183, 2.732, 6.25]], "La": [[6.937, 2.394, 4.122], [3.928, 2.432, 9.928], [3.855, 8.049, 9.979], [0.021, 6.217, 3.386], [0.536, 5.584, 9.551], [3.468, 9.025, 3.796]], "N": [[5.59, 6.14, 5.121], [6.798, 2.262, 8.901], [1.903, 1.228, 3.192], [0.356, 0.464, 5.567], [5.286, 0.295, 0.379], [4.94, 1.074, 3.089], [1.235, 7.91, 6.274], [6.93, 7.578, 7.276], [9.963, 0.404, 1.039], [8.939, 8.157, 4.432], [7.351, 9.491, 2.382], [8.156, 4.536, 4.425], [7.189, 6.673, 2.795], [4.781, 6.259, 8.199], [0.161, 5.342, 5.982], [1.887, 1.623, 0.23], [7.358, 1.742, 1.604], [3.103, 4.911, 9.944], [8.631, 2.725, 6.588]], "O": [[1.338, 5.163, 1.762], [5.728, 4.315, 3.451], [4.413, 8.514, 6.206], [5.273, 0.289, 7.864], [1.744, 7.517, 9.415], [0.413, 3.042, 4.694], [7.477, 9.559, 9.162], [3.423, 3.413, 1.998], [2.22, 5.662, 7.551], [6.285, 8.601, 4.63], [2.655, 5.992, 4.904], [0.096, 1.025, 8.249], [8.145, 0.002, 6.821], [1.289, 8.507, 3.752], [2.656, 9.349, 1.531], [2.789, 9.475, 8.104], [9.164, 6.485, 1.058], [7.191, 4.776, 7.956], [3.69, 3.414, 4.708], [3.751, 5.977, 2.506], [9.467, 2.947, 9.93], [7.396, 4.533, 1.005], [6.79, 6.736, 9.9], [3.641, 1.039, 6.055], [5.959, 2.876, 6.335], [9.509, 8.221, 8.269], [3.765, 3.587, 7.733], [9.172, 1.262, 3.415]], "Si": [[6.303, 0.592, 9.108], [2.936, 4.923, 1.555], [6.762, 5.462, 4.023], [7.581, 6.132, 1.168], [3.573, 5.147, 8.34], [6.432, 6.244, 8.326], [6.043, 0.566, 1.874], [9.38, 4.008, 5.519], [5.834, 7.623, 5.903], [0.32, 8.78, 5.073], [8.585, 0.588, 2.013], [0.272, 1.556, 9.807], [1.578, 6.213, 6.12], [1.614, 0.554, 1.565], [7.13, 3.172, 7.469], [9.369, 1.098, 6.805], [7.521, 8.26, 3.567], [0.547, 1.501, 4.202], [8.065, 8.764, 7.85], [3.962, 9.859, 7.053]]}}, "structure_relaxed_by_dft": {"cubic_cell_side_angstrom": 10.066, "positions_angstrom": {"Al": [[3.505, 2.276, 3.311], [7.769, 2.981, 0.327], [1.208, 8.501, 8.005], [4.15, 5.234, 4.179], [4.189, 2.73, 6.254]], "La": [[6.935, 2.386, 4.125], [3.955, 2.45, 9.961], [3.831, 8.033, 9.994], [10.008, 6.205, 3.371], [0.544, 5.575, 9.564], [3.377, 9.022, 3.867]], "N": [[5.576, 6.131, 5.118], [6.81, 2.261, 8.916], [1.895, 1.244, 3.184], [0.349, 0.478, 5.569], [5.284, 0.299, 0.374], [4.934, 1.107, 3.067], [1.271, 7.93, 6.241], [6.937, 7.565, 7.262], [9.974, 0.389, 1.066], [8.928, 8.143, 4.463], [7.332, 9.507, 2.424], [8.136, 4.525, 4.459], [7.226, 6.659, 2.808], [4.78, 6.253, 8.216], [0.161, 5.367, 5.957], [1.915, 1.544, 0.205], [7.375, 1.731, 1.593], [3.084, 4.926, 9.93], [8.648, 2.733, 6.609]], "O": [[1.332, 5.188, 1.752], [5.718, 4.325, 3.423], [4.423, 8.51, 6.22], [5.299, 0.289, 7.865], [1.724, 7.563, 9.411], [0.397, 3.058, 4.674], [7.482, 9.538, 9.158], [3.407, 3.451, 2.002], [2.229, 5.665, 7.533], [6.28, 8.599, 4.642], [2.646, 6.011, 4.87], [0.089, 0.975, 8.261], [8.149, 0.003, 6.807], [1.222, 8.573, 3.716], [2.664, 9.317, 1.572], [2.817, 9.464, 8.1], [9.163, 6.511, 1.034], [7.179, 4.77, 7.948], [3.693, 3.41, 4.713], [3.764, 6.006, 2.477], [9.499, 2.92, 9.927], [7.424, 4.538, 0.98], [6.804, 6.733, 9.887], [3.65, 1.024, 6.068], [5.965, 2.855, 6.353], [9.514, 8.209, 8.228], [3.772, 3.572, 7.748], [9.165, 1.238, 3.426]], "Si": [[6.317, 0.588, 9.119], [2.924, 4.957, 1.546], [6.756, 5.445, 4.025], [7.595, 6.133, 1.153], [3.568, 5.142, 8.321], [6.431, 6.239, 8.323], [6.04, 0.579, 1.869], [9.385, 4.02, 5.534], [5.831, 7.616, 5.903], [0.306, 8.791, 5.076], [8.58, 0.575, 2.026], [0.286, 1.519, 9.816], [1.588, 6.213, 6.105], [1.622, 0.52, 1.575], [7.13, 3.165, 7.482], [9.365, 1.107, 6.814], [7.516, 8.262, 3.589], [0.538, 1.517, 4.2], [8.065, 8.763, 7.833], [3.993, 9.855, 7.067]]}}, "run_times": ["a learned potential's quench at 7 K/ps in LAMMPS, 4 melts to a run, 4 runs (397 to 402 atoms): 4,284 to 4,327 s each on 4 vCPUs (AMD EPYC).", "a learned potential's quench of 6 small cells in LAMMPS (78 atoms): 190 s on 4 vCPUs (AMD EPYC).", "r²SCAN relaxation, 6 runs (78 to 80 atoms): 36 to 65 s each on 16 vCPUs (Intel Xeon).", "r²SCAN single point, 6 runs (78 to 80 atoms): 6 to 8 s each on 16 vCPUs (AMD EPYC).", "HSE06 single point, 6 runs (78 to 80 atoms): 12 to 32 s each on 16 vCPUs (AMD EPYC, Intel Xeon)."]}